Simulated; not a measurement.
{"series": "Thermal ALD on Ni₂Al₃(10-11) with AlCl3 and then H2", "what_changes": "the metal's precursor", "about": "These values are gathered from the members' own records, and the series may have further members that aren't given here. A pair of members is compared in the methods that have both. The methods disagree on it if two put it in opposite orders, each by more than any stated margin, and it's otherwise too close to tell if one is within that margin. Signs are counted likewise. A percentage is null where the mean size is within the margin. Agreement between methods doesn't show that they're right.", "quantities": [{"quantity": "the lowest temperature at which the precursor by itself goes on depositing its metal, or a carbide, nitride, oxide or phosphide of it, in K", "methods_and_checks": ["Our own mean-field simulations of thermal ALD on one face of the film, every 25 °C from 50 to 650 °C, with rate constants from plane-wave DFT: rev-vdW-DF2's structures and vibrations, and each functional's single points. Doses are 10 Pa of the precursor for 2 s and 100 Pa of each co-reactant for 10 s. optB88-vdW is close kin to rev-vdW-DF2, and RPBE has no dispersion, which can give a molecule a false barrier to landing. The model has only the film's own surface and buries free carbon only where a quantity says so, so it can miss the decomposition that ends a real window. It assumes that by-products never return, so that an uphill cycle can run, that a dose of Si or B limits itself, and that just one layer of a compound film can react in a cycle, and mixes freely. It also assumes that H and a co-reactant's own species don't crowd the precursor's, though in DFT's layers they do. Many windows rest on that, so a note gives rev-vdW-DF2's value with shared crowding where it differs. Each cycle has its own list of steps, whose choice can change a carbon-bearing precursor's growth hundreds of times, and decide whether there is any. A full layer can jam, since a step's products need their whole size in it, which can give a false lack of growth. Growth can be very sensitive to those sizes: making one residue 7% smaller cut one cycle's a hundredfold, and giving fragments that differ only in H their own sizes, in place of one, moved some onsets by over 200 K, in several functionals alike. Growth counts as the film's where it's near its composition, the precursor doesn't go on depositing with its residues, and no one foreign solid stays favoured, with over one atom a nm² of its foreign elements on the face, through all the doses (in unlimited growth, the precursor's) of the last cycle, or of most of the last ones where they swing. One usually is after some dose, so a real film may be impure. Growth doesn't count as self-limited where a longer dose of the precursor, or of a co-reactant with Al or Zn, was found to raise the deposit steeply, to several layers. All four functionals put every checked deposition from a halide, a carbonyl or RuO4 too far uphill, by about half of its enthalpy's mean size, so a lack of growth, or etching, may be false even where they agree. This model missed our pass mark against published processes (70% of each outcome right, and temperatures within 50 K, better than guessing their median and 75% in order). So did an earlier version, whose cases guided its changes. It ran at its own doses, on flat faces, and is fitted to no case, but wasn't built blind to any. Growth counted, self-limited or not, at any temperature that the paper tried, unless one foreign solid stayed favoured. The figures are rev-vdW-DF2's. Its new cases are too few for a pass. Of 6 processes that grew the metal, it grew it in 3, but all of those are just old cases with one more dose. In 6 that grew an oxide or a nitride, it grew no metal, but nothing else either. For 7 precursors, its temperatures of decomposition were a mean 219 K from the published ones (42% of the absolute temperature; +162 K with its sign), or 120 K (23%; +40 K) if their carbon can become graphite, against 85 K for guessing their median. Many of the published ones are only upper bounds, and one is disputed. On the old cases, which are no test of the changes, it grew the metal in 19 of the 24 that did (RPBE in 4, and rev-vdW-DF2 in 2 if every adsorbate crowds every other), and wrongly in 3 of the 11 that didn't. It was off by 78 K (16%; +58 K) in 18 lowest reported temperatures of growth, against 47 K for guessing, and by 267 K (50%; +255 K) in 8 of decomposition, or 126 K (24%; +37 K) with graphite, against 86 K. Temperatures outside 50 to 650 °C count as those ends, and without graphite 9 of the 15 precursors didn't decompose below 650 °C. Most of the processes that grew the metal burn the ligands of Ru, Rh or Ir, and none confirms the model's growth from a chloride, or of a silicide or an aluminide. The model also missed our pass mark on published processes for Co, Cu, Ni, Pt, W and four nitrides, with no silicide or aluminide among them. They were listed beforehand, but the model was then changed after runs on closely related cycles, and a few weren't calculated. In rev-vdW-DF2 it grew the metal in 13 of 15 that did (7 if every adsorbate crowds every other, and 4 in RPBE), though two of those were only a Cu precursor's own decomposition. The count stayed at 13 until more of nitrogen's steps were added, which made it 14, but that came after these results had been seen, so the gain is no test. It grew the metal in just 2 of 12 more that had been set aside as poorer tests. It grew a conducting nitride in 2 of 10 that did, and only from 450 °C. Of 28 that gave an oxide, another nitride or nothing, it wrongly grew the conductor in 11 (4 with that crowding), and nothing in 14. With O₂ or O₃ as the only co-reactant, all 12 processes of Co, Cu, Ni and W really gave oxides, but it gave the metal in 7. It was off by a mean 122 K (23% of the absolute temperature; +89 K with its sign) in 11 lowest reported temperatures of growth, most of all on the nitrides, against 79 K for guessing their median. In 11 temperatures of decomposition, many only bounds and none on Cu or Ni, it was off by 264 K (51%; +264 K), or 135 K (26%; +84 K) with graphite, against 66 K. Those figures count as 650 °C the 2 that didn't grow below that, and the 7 that didn't decompose (1 with graphite)."], "members": [{"member": "Ni(CH2CHCH2)2", "note": "With shared crowding, 648 K. Any metal from the precursor by itself grows at this compound face's rates, though it would soon cover the face, so such growth may be false. As the precursor lands, a ligand already lets go of much of its hold on the metal, so its binding includes that, and its first barriers aren't those of the whole molecule. Whether a search finds such a form is partly chance, and can make similar precursors' binding differ by over 2 eV. The precursor's carbon has no sink in the model's main runs, so any that stays shuts the face, and limits the growth by assumption. A lack of deposition by the precursor alone, or a window's upper end, is therefore no sign that it's stable. In the other limit, if its carbon can also become graphite with no barrier, which may be too easy, the precursor alone first goes on depositing at 375 °C in rev-vdW-DF2. Only bare C atoms and chains become graphite, so any other fragments can jam the face, and delay that by over 100 K. Near or below the simulated amounts of C*, DFT's layers rebuild the face or react, so their saturation is unsure, and a real face may go on reacting.", "rev-vdW-DF2": 773.0, "optB88-vdW": 798.0}, {"member": "Ni(CH2CHCH2)Cp", "note": "No temperature can be given in RPBE. Any metal from the precursor by itself grows at this compound face's rates, though it would soon cover the face, so such growth may be false. The precursor's carbon has no sink in the model's main runs, so any that stays shuts the face, and limits the growth by assumption. A lack of deposition by the precursor alone, or a window's upper end, is therefore no sign that it's stable. Only bare C atoms and chains become graphite, so any other fragments can jam the face, and delay that by over 100 K."}, {"member": "Ni(CO)4", "note": "No temperature can be given in RPBE. Perhaps lower in optB88-vdW. With shared crowding, 373 K. Any metal from the precursor by itself grows at this compound face's rates, though it would soon cover the face, so such growth may be false. The precursor's carbon has no sink in the model's main runs, so any that stays shuts the face, and limits the growth by assumption. A lack of deposition by the precursor alone, or a window's upper end, is therefore no sign that it's stable. In the other limit, if its carbon can also become graphite with no barrier, which may be too easy, the precursor alone first goes on depositing at 75 °C in rev-vdW-DF2. Only bare C atoms and chains become graphite, so any other fragments can jam the face, and delay that by over 100 K.", "rev-vdW-DF2": 348.0, "r²SCAN+rVV10": 398.0}, {"member": "Ni(EtCp)2", "note": "No temperature can be given in rev-vdW-DF2, r²SCAN+rVV10, optB88-vdW and RPBE. With shared crowding, 873 K. The precursor's carbon has no sink in the model's main runs, so any that stays shuts the face, and limits the growth by assumption. A lack of deposition by the precursor alone, or a window's upper end, is therefore no sign that it's stable. In the other limit, if its carbon can also become graphite with no barrier, which may be too easy, the precursor alone first goes on depositing at 400 °C in rev-vdW-DF2. Only bare C atoms and chains become graphite, so any other fragments can jam the face, and delay that by over 100 K."}, {"member": "Ni(Me-amd)2", "note": "No temperature can be given in r²SCAN+rVV10 and optB88-vdW. With shared crowding, none. Any metal from the precursor by itself grows at this compound face's rates, though it would soon cover the face, so such growth may be false. As the precursor lands, a ligand already lets go of much of its hold on the metal, so its binding includes that, and its first barriers aren't those of the whole molecule. Whether a search finds such a form is partly chance, and can make similar precursors' binding differ by over 2 eV. The precursor's carbon has no sink in the model's main runs, so any that stays shuts the face, and limits the growth by assumption. A lack of deposition by the precursor alone, or a window's upper end, is therefore no sign that it's stable. In the other limit, if its carbon can also become graphite with no barrier, which may be too easy, the precursor alone first goes on depositing at 100 °C in rev-vdW-DF2. Only bare C atoms and chains become graphite, so any other fragments can jam the face, and delay that by over 100 K. Near or below the simulated amounts of C* and N*, DFT's layers rebuild the face or react, so their saturation is unsure, and a real face may go on reacting.", "rev-vdW-DF2": 373.0, "RPBE": 373.0}, {"member": "Ni(PF3)4", "note": "None up to 923 K in rev-vdW-DF2, r²SCAN+rVV10, optB88-vdW and RPBE."}, {"member": "Ni(acac)2", "note": "No temperature can be given in rev-vdW-DF2, r²SCAN+rVV10, optB88-vdW and RPBE. As the precursor lands, a ligand already lets go of much of its hold on the metal, so its binding includes that, and its first barriers aren't those of the whole molecule. Whether a search finds such a form is partly chance, and can make similar precursors' binding differ by over 2 eV. The precursor's carbon has no sink in the model's main runs, so any that stays shuts the face, and limits the growth by assumption. A lack of deposition by the precursor alone, or a window's upper end, is therefore no sign that it's stable. In the other limit, if its carbon can also become graphite with no barrier, which may be too easy, the precursor alone still stops up to 650 °C in rev-vdW-DF2. Other residues, or fragments that don't reach bare C, can still shut the face, so that is no sign of stability either. Near or below the simulated amounts of O*, DFT's layers rebuild the face or react, so their saturation is unsure, and a real face may go on reacting."}, {"member": "Ni(dmap)2", "note": "Any metal from the precursor by itself grows at this compound face's rates, though it would soon cover the face, so such growth may be false. As the precursor lands, a ligand already lets go of much of its hold on the metal, so its binding includes that, and its first barriers aren't those of the whole molecule. Whether a search finds such a form is partly chance, and can make similar precursors' binding differ by over 2 eV. The precursor's carbon has no sink in the model's main runs, so any that stays shuts the face, and limits the growth by assumption. A lack of deposition by the precursor alone, or a window's upper end, is therefore no sign that it's stable. In the other limit, if its carbon can also become graphite with no barrier, which may be too easy, the precursor alone first goes on depositing at 225 °C in rev-vdW-DF2. Only bare C atoms and chains become graphite, so any other fragments can jam the face, and delay that by over 100 K. Near or below the simulated amounts of O*, DFT's layers rebuild the face or react, so their saturation is unsure, and a real face may go on reacting.", "rev-vdW-DF2": 523.0, "r²SCAN+rVV10": 798.0, "optB88-vdW": 673.0, "RPBE": 473.0}, {"member": "Ni(iPr-amd)2", "note": "No temperature can be given in rev-vdW-DF2, r²SCAN+rVV10, optB88-vdW and RPBE. As the precursor lands, a ligand already lets go of much of its hold on the metal, so its binding includes that, and its first barriers aren't those of the whole molecule. Whether a search finds such a form is partly chance, and can make similar precursors' binding differ by over 2 eV. The precursor's carbon has no sink in the model's main runs, so any that stays shuts the face, and limits the growth by assumption. A lack of deposition by the precursor alone, or a window's upper end, is therefore no sign that it's stable. In the other limit, if its carbon can also become graphite with no barrier, which may be too easy, the precursor alone still stops up to 650 °C in rev-vdW-DF2. Other residues, or fragments that don't reach bare C, can still shut the face, so that is no sign of stability either. Near or below the simulated amounts of N*, DFT's layers rebuild the face or react, so their saturation is unsure, and a real face may go on reacting."}, {"member": "Ni(iPr-dad)2", "note": "No temperature can be given in rev-vdW-DF2, r²SCAN+rVV10, optB88-vdW and RPBE. As the precursor lands, a ligand already lets go of much of its hold on the metal, so its binding includes that, and its first barriers aren't those of the whole molecule. Whether a search finds such a form is partly chance, and can make similar precursors' binding differ by over 2 eV. The precursor's carbon has no sink in the model's main runs, so any that stays shuts the face, and limits the growth by assumption. A lack of deposition by the precursor alone, or a window's upper end, is therefore no sign that it's stable. In the other limit, if its carbon can also become graphite with no barrier, which may be too easy, the precursor alone still stops up to 650 °C in rev-vdW-DF2. Other residues, or fragments that don't reach bare C, can still shut the face, so that is no sign of stability either."}, {"member": "Ni(tmeda)Cl2", "note": "No temperature can be given in rev-vdW-DF2, r²SCAN+rVV10, optB88-vdW and RPBE. As the precursor lands, a ligand already lets go of much of its hold on the metal, so its binding includes that, and its first barriers aren't those of the whole molecule. Whether a search finds such a form is partly chance, and can make similar precursors' binding differ by over 2 eV. The precursor's carbon has no sink in the model's main runs, so any that stays shuts the face, and limits the growth by assumption. A lack of deposition by the precursor alone, or a window's upper end, is therefore no sign that it's stable. In the other limit, if its carbon can also become graphite with no barrier, which may be too easy, the precursor alone still stops up to 650 °C in rev-vdW-DF2. Other residues, or fragments that don't reach bare C, can still shut the face, so that is no sign of stability either. Each functional takes free Ni(tmeda)Cl2 at its own lowest spin, with 0 unpaired electrons in rev-vdW-DF2, but 2 in r²SCAN+rVV10 and 2 in RPBE. On the face they all began from rev-vdW-DF2's spin, so one that favours another may bind it too weakly, by up to several tenths of an eV."}, {"member": "NiCl2", "note": "For this halide the functionals may err downhill. rev-vdW-DF2's enthalpy of NiCl2(g) → Ni(s) + Cl2(g) at 25 °C is 0.29 eV, 63% under CCSD(T)'s 0.78 (which uses the metal's measured sublimation), and optB88-vdW's is near it. So their growth, above all by the precursor alone, may be false or begin too cold. Any metal from the precursor by itself grows at this compound face's rates, though it would soon cover the face, so such growth may be false. In rev-vdW-DF2 NiCl2's dose is over 10,000 times its vapour pressure at 50 to 275 °C, so it would probably just condense there. The model doesn't let it, so any growth there may be false.", "rev-vdW-DF2": 473.0, "r²SCAN+rVV10": 923.0, "optB88-vdW": 573.0, "RPBE": 898.0}, {"member": "NiCp(NO)", "note": "No temperature can be given in rev-vdW-DF2, r²SCAN+rVV10 and optB88-vdW. Any metal from the precursor by itself grows at this compound face's rates, though it would soon cover the face, so such growth may be false. The precursor's carbon has no sink in the model's main runs, so any that stays shuts the face, and limits the growth by assumption. A lack of deposition by the precursor alone, or a window's upper end, is therefore no sign that it's stable. In the other limit, if its carbon can also become graphite with no barrier, which may be too easy, the precursor alone still stops up to 650 °C in rev-vdW-DF2. Other residues, or fragments that don't reach bare C, can still shut the face, so that is no sign of stability either. Near or below the simulated amounts of O*, DFT's layers rebuild the face or react, so their saturation is unsure, and a real face may go on reacting.", "RPBE": 923.0}, {"member": "NiCp2", "note": "No temperature can be given in rev-vdW-DF2, r²SCAN+rVV10, optB88-vdW and RPBE. The precursor's carbon has no sink in the model's main runs, so any that stays shuts the face, and limits the growth by assumption. A lack of deposition by the precursor alone, or a window's upper end, is therefore no sign that it's stable. In the other limit, if its carbon can also become graphite with no barrier, which may be too easy, the precursor alone first goes on depositing at 450 °C in rev-vdW-DF2. Only bare C atoms and chains become graphite, so any other fragments can jam the face, and delay that by over 100 K."}]}, {"quantity": "the lowest temperature at which one dose of the precursor by itself leaves a C atom a nm² in broken ligands, in K", "methods_and_checks": ["Our own mean-field simulations of thermal ALD on one face of the film, every 25 °C from 50 to 650 °C, with rate constants from plane-wave DFT: rev-vdW-DF2's structures and vibrations, and each functional's single points. Doses are 10 Pa of the precursor for 2 s and 100 Pa of each co-reactant for 10 s. optB88-vdW is close kin to rev-vdW-DF2, and RPBE has no dispersion, which can give a molecule a false barrier to landing. The model has only the film's own surface and buries free carbon only where a quantity says so, so it can miss the decomposition that ends a real window. It assumes that by-products never return, so that an uphill cycle can run, that a dose of Si or B limits itself, and that just one layer of a compound film can react in a cycle, and mixes freely. It also assumes that H and a co-reactant's own species don't crowd the precursor's, though in DFT's layers they do. Many windows rest on that, so a note gives rev-vdW-DF2's value with shared crowding where it differs. Each cycle has its own list of steps, whose choice can change a carbon-bearing precursor's growth hundreds of times, and decide whether there is any. A full layer can jam, since a step's products need their whole size in it, which can give a false lack of growth. Growth can be very sensitive to those sizes: making one residue 7% smaller cut one cycle's a hundredfold, and giving fragments that differ only in H their own sizes, in place of one, moved some onsets by over 200 K, in several functionals alike. Growth counts as the film's where it's near its composition, the precursor doesn't go on depositing with its residues, and no one foreign solid stays favoured, with over one atom a nm² of its foreign elements on the face, through all the doses (in unlimited growth, the precursor's) of the last cycle, or of most of the last ones where they swing. One usually is after some dose, so a real film may be impure. Growth doesn't count as self-limited where a longer dose of the precursor, or of a co-reactant with Al or Zn, was found to raise the deposit steeply, to several layers. All four functionals put every checked deposition from a halide, a carbonyl or RuO4 too far uphill, by about half of its enthalpy's mean size, so a lack of growth, or etching, may be false even where they agree. This model missed our pass mark against published processes (70% of each outcome right, and temperatures within 50 K, better than guessing their median and 75% in order). So did an earlier version, whose cases guided its changes. It ran at its own doses, on flat faces, and is fitted to no case, but wasn't built blind to any. Growth counted, self-limited or not, at any temperature that the paper tried, unless one foreign solid stayed favoured. The figures are rev-vdW-DF2's. Its new cases are too few for a pass. Of 6 processes that grew the metal, it grew it in 3, but all of those are just old cases with one more dose. In 6 that grew an oxide or a nitride, it grew no metal, but nothing else either. For 7 precursors, its temperatures of decomposition were a mean 219 K from the published ones (42% of the absolute temperature; +162 K with its sign), or 120 K (23%; +40 K) if their carbon can become graphite, against 85 K for guessing their median. Many of the published ones are only upper bounds, and one is disputed. On the old cases, which are no test of the changes, it grew the metal in 19 of the 24 that did (RPBE in 4, and rev-vdW-DF2 in 2 if every adsorbate crowds every other), and wrongly in 3 of the 11 that didn't. It was off by 78 K (16%; +58 K) in 18 lowest reported temperatures of growth, against 47 K for guessing, and by 267 K (50%; +255 K) in 8 of decomposition, or 126 K (24%; +37 K) with graphite, against 86 K. Temperatures outside 50 to 650 °C count as those ends, and without graphite 9 of the 15 precursors didn't decompose below 650 °C. Most of the processes that grew the metal burn the ligands of Ru, Rh or Ir, and none confirms the model's growth from a chloride, or of a silicide or an aluminide. The model also missed our pass mark on published processes for Co, Cu, Ni, Pt, W and four nitrides, with no silicide or aluminide among them. They were listed beforehand, but the model was then changed after runs on closely related cycles, and a few weren't calculated. In rev-vdW-DF2 it grew the metal in 13 of 15 that did (7 if every adsorbate crowds every other, and 4 in RPBE), though two of those were only a Cu precursor's own decomposition. The count stayed at 13 until more of nitrogen's steps were added, which made it 14, but that came after these results had been seen, so the gain is no test. It grew the metal in just 2 of 12 more that had been set aside as poorer tests. It grew a conducting nitride in 2 of 10 that did, and only from 450 °C. Of 28 that gave an oxide, another nitride or nothing, it wrongly grew the conductor in 11 (4 with that crowding), and nothing in 14. With O₂ or O₃ as the only co-reactant, all 12 processes of Co, Cu, Ni and W really gave oxides, but it gave the metal in 7. It was off by a mean 122 K (23% of the absolute temperature; +89 K with its sign) in 11 lowest reported temperatures of growth, most of all on the nitrides, against 79 K for guessing their median. In 11 temperatures of decomposition, many only bounds and none on Cu or Ni, it was off by 264 K (51%; +264 K), or 135 K (26%; +84 K) with graphite, against 66 K. Those figures count as 650 °C the 2 that didn't grow below that, and the 7 that didn't decompose (1 with graphite)."], "members": [{"member": "Ni(CH2CHCH2)2", "note": "Perhaps lower in rev-vdW-DF2, r²SCAN+rVV10 and optB88-vdW. Any metal from the precursor by itself grows at this compound face's rates, though it would soon cover the face, so such growth may be false. As the precursor lands, a ligand already lets go of much of its hold on the metal, so its binding includes that, and its first barriers aren't those of the whole molecule. Whether a search finds such a form is partly chance, and can make similar precursors' binding differ by over 2 eV. The precursor's carbon has no sink in the model's main runs, so any that stays shuts the face, and limits the growth by assumption. A lack of deposition by the precursor alone, or a window's upper end, is therefore no sign that it's stable. In the other limit, if its carbon can also become graphite with no barrier, which may be too easy, the precursor alone first goes on depositing at 375 °C in rev-vdW-DF2. Only bare C atoms and chains become graphite, so any other fragments can jam the face, and delay that by over 100 K. Near or below the simulated amounts of C*, DFT's layers rebuild the face or react, so their saturation is unsure, and a real face may go on reacting.", "RPBE": 373.0}, {"member": "Ni(CH2CHCH2)Cp", "note": "Perhaps lower in rev-vdW-DF2, r²SCAN+rVV10, optB88-vdW and RPBE. Any metal from the precursor by itself grows at this compound face's rates, though it would soon cover the face, so such growth may be false. The precursor's carbon has no sink in the model's main runs, so any that stays shuts the face, and limits the growth by assumption. A lack of deposition by the precursor alone, or a window's upper end, is therefore no sign that it's stable. Only bare C atoms and chains become graphite, so any other fragments can jam the face, and delay that by over 100 K."}, {"member": "Ni(CO)4", "note": "None up to 923 K in RPBE. Any metal from the precursor by itself grows at this compound face's rates, though it would soon cover the face, so such growth may be false. The precursor's carbon has no sink in the model's main runs, so any that stays shuts the face, and limits the growth by assumption. A lack of deposition by the precursor alone, or a window's upper end, is therefore no sign that it's stable. In the other limit, if its carbon can also become graphite with no barrier, which may be too easy, the precursor alone first goes on depositing at 75 °C in rev-vdW-DF2. Only bare C atoms and chains become graphite, so any other fragments can jam the face, and delay that by over 100 K.", "rev-vdW-DF2": 398.0, "r²SCAN+rVV10": 473.0, "optB88-vdW": 348.0}, {"member": "Ni(EtCp)2", "note": "None up to 923 K in RPBE. Perhaps lower in rev-vdW-DF2 and optB88-vdW. The precursor's carbon has no sink in the model's main runs, so any that stays shuts the face, and limits the growth by assumption. A lack of deposition by the precursor alone, or a window's upper end, is therefore no sign that it's stable. In the other limit, if its carbon can also become graphite with no barrier, which may be too easy, the precursor alone first goes on depositing at 400 °C in rev-vdW-DF2. Only bare C atoms and chains become graphite, so any other fragments can jam the face, and delay that by over 100 K.", "r²SCAN+rVV10": 348.0}, {"member": "Ni(Me-amd)2", "note": "Perhaps lower in rev-vdW-DF2, r²SCAN+rVV10, optB88-vdW and RPBE. Any metal from the precursor by itself grows at this compound face's rates, though it would soon cover the face, so such growth may be false. As the precursor lands, a ligand already lets go of much of its hold on the metal, so its binding includes that, and its first barriers aren't those of the whole molecule. Whether a search finds such a form is partly chance, and can make similar precursors' binding differ by over 2 eV. The precursor's carbon has no sink in the model's main runs, so any that stays shuts the face, and limits the growth by assumption. A lack of deposition by the precursor alone, or a window's upper end, is therefore no sign that it's stable. In the other limit, if its carbon can also become graphite with no barrier, which may be too easy, the precursor alone first goes on depositing at 100 °C in rev-vdW-DF2. Only bare C atoms and chains become graphite, so any other fragments can jam the face, and delay that by over 100 K. Near or below the simulated amounts of C* and N*, DFT's layers rebuild the face or react, so their saturation is unsure, and a real face may go on reacting."}, {"member": "Ni(acac)2", "note": "Perhaps lower in rev-vdW-DF2, r²SCAN+rVV10, optB88-vdW and RPBE. As the precursor lands, a ligand already lets go of much of its hold on the metal, so its binding includes that, and its first barriers aren't those of the whole molecule. Whether a search finds such a form is partly chance, and can make similar precursors' binding differ by over 2 eV. The precursor's carbon has no sink in the model's main runs, so any that stays shuts the face, and limits the growth by assumption. A lack of deposition by the precursor alone, or a window's upper end, is therefore no sign that it's stable. In the other limit, if its carbon can also become graphite with no barrier, which may be too easy, the precursor alone still stops up to 650 °C in rev-vdW-DF2. Other residues, or fragments that don't reach bare C, can still shut the face, so that is no sign of stability either. Near or below the simulated amounts of O*, DFT's layers rebuild the face or react, so their saturation is unsure, and a real face may go on reacting."}, {"member": "Ni(dmap)2", "note": "None up to 923 K in RPBE. Any metal from the precursor by itself grows at this compound face's rates, though it would soon cover the face, so such growth may be false. As the precursor lands, a ligand already lets go of much of its hold on the metal, so its binding includes that, and its first barriers aren't those of the whole molecule. Whether a search finds such a form is partly chance, and can make similar precursors' binding differ by over 2 eV. The precursor's carbon has no sink in the model's main runs, so any that stays shuts the face, and limits the growth by assumption. A lack of deposition by the precursor alone, or a window's upper end, is therefore no sign that it's stable. In the other limit, if its carbon can also become graphite with no barrier, which may be too easy, the precursor alone first goes on depositing at 225 °C in rev-vdW-DF2. Only bare C atoms and chains become graphite, so any other fragments can jam the face, and delay that by over 100 K. Near or below the simulated amounts of O*, DFT's layers rebuild the face or react, so their saturation is unsure, and a real face may go on reacting.", "rev-vdW-DF2": 473.0, "r²SCAN+rVV10": 473.0, "optB88-vdW": 473.0}, {"member": "Ni(iPr-amd)2", "note": "Perhaps lower in optB88-vdW and RPBE. As the precursor lands, a ligand already lets go of much of its hold on the metal, so its binding includes that, and its first barriers aren't those of the whole molecule. Whether a search finds such a form is partly chance, and can make similar precursors' binding differ by over 2 eV. The precursor's carbon has no sink in the model's main runs, so any that stays shuts the face, and limits the growth by assumption. A lack of deposition by the precursor alone, or a window's upper end, is therefore no sign that it's stable. In the other limit, if its carbon can also become graphite with no barrier, which may be too easy, the precursor alone still stops up to 650 °C in rev-vdW-DF2. Other residues, or fragments that don't reach bare C, can still shut the face, so that is no sign of stability either. Near or below the simulated amounts of N*, DFT's layers rebuild the face or react, so their saturation is unsure, and a real face may go on reacting.", "rev-vdW-DF2": 348.0, "r²SCAN+rVV10": 398.0}, {"member": "Ni(iPr-dad)2", "note": "None up to 923 K in RPBE. Perhaps lower in optB88-vdW. As the precursor lands, a ligand already lets go of much of its hold on the metal, so its binding includes that, and its first barriers aren't those of the whole molecule. Whether a search finds such a form is partly chance, and can make similar precursors' binding differ by over 2 eV. The precursor's carbon has no sink in the model's main runs, so any that stays shuts the face, and limits the growth by assumption. A lack of deposition by the precursor alone, or a window's upper end, is therefore no sign that it's stable. In the other limit, if its carbon can also become graphite with no barrier, which may be too easy, the precursor alone still stops up to 650 °C in rev-vdW-DF2. Other residues, or fragments that don't reach bare C, can still shut the face, so that is no sign of stability either.", "rev-vdW-DF2": 348.0, "r²SCAN+rVV10": 348.0}, {"member": "Ni(tmeda)Cl2", "note": "None up to 923 K in rev-vdW-DF2, r²SCAN+rVV10, optB88-vdW and RPBE. As the precursor lands, a ligand already lets go of much of its hold on the metal, so its binding includes that, and its first barriers aren't those of the whole molecule. Whether a search finds such a form is partly chance, and can make similar precursors' binding differ by over 2 eV. The precursor's carbon has no sink in the model's main runs, so any that stays shuts the face, and limits the growth by assumption. A lack of deposition by the precursor alone, or a window's upper end, is therefore no sign that it's stable. In the other limit, if its carbon can also become graphite with no barrier, which may be too easy, the precursor alone still stops up to 650 °C in rev-vdW-DF2. Other residues, or fragments that don't reach bare C, can still shut the face, so that is no sign of stability either. Each functional takes free Ni(tmeda)Cl2 at its own lowest spin, with 0 unpaired electrons in rev-vdW-DF2, but 2 in r²SCAN+rVV10 and 2 in RPBE. On the face they all began from rev-vdW-DF2's spin, so one that favours another may bind it too weakly, by up to several tenths of an eV."}, {"member": "NiCp(NO)", "note": "Any metal from the precursor by itself grows at this compound face's rates, though it would soon cover the face, so such growth may be false. The precursor's carbon has no sink in the model's main runs, so any that stays shuts the face, and limits the growth by assumption. A lack of deposition by the precursor alone, or a window's upper end, is therefore no sign that it's stable. In the other limit, if its carbon can also become graphite with no barrier, which may be too easy, the precursor alone still stops up to 650 °C in rev-vdW-DF2. Other residues, or fragments that don't reach bare C, can still shut the face, so that is no sign of stability either. Near or below the simulated amounts of O*, DFT's layers rebuild the face or react, so their saturation is unsure, and a real face may go on reacting.", "r²SCAN+rVV10": 548.0, "optB88-vdW": 523.0, "RPBE": 548.0}, {"member": "NiCp2", "note": "None up to 923 K in RPBE. The precursor's carbon has no sink in the model's main runs, so any that stays shuts the face, and limits the growth by assumption. A lack of deposition by the precursor alone, or a window's upper end, is therefore no sign that it's stable. In the other limit, if its carbon can also become graphite with no barrier, which may be too easy, the precursor alone first goes on depositing at 450 °C in rev-vdW-DF2. Only bare C atoms and chains become graphite, so any other fragments can jam the face, and delay that by over 100 K."}]}, {"quantity": "the lowest temperature at which the precursor by itself goes on depositing if its carbon can also become graphite with no barrier, in K", "methods_and_checks": ["Our own mean-field simulations of thermal ALD on one face of the film, every 25 °C from 50 to 650 °C, with rate constants from plane-wave DFT: rev-vdW-DF2's structures and vibrations, and each functional's single points. Doses are 10 Pa of the precursor for 2 s and 100 Pa of each co-reactant for 10 s. optB88-vdW is close kin to rev-vdW-DF2, and RPBE has no dispersion, which can give a molecule a false barrier to landing. The model has only the film's own surface and buries free carbon only where a quantity says so, so it can miss the decomposition that ends a real window. It assumes that by-products never return, so that an uphill cycle can run, that a dose of Si or B limits itself, and that just one layer of a compound film can react in a cycle, and mixes freely. It also assumes that H and a co-reactant's own species don't crowd the precursor's, though in DFT's layers they do. Many windows rest on that, so a note gives rev-vdW-DF2's value with shared crowding where it differs. Each cycle has its own list of steps, whose choice can change a carbon-bearing precursor's growth hundreds of times, and decide whether there is any. A full layer can jam, since a step's products need their whole size in it, which can give a false lack of growth. Growth can be very sensitive to those sizes: making one residue 7% smaller cut one cycle's a hundredfold, and giving fragments that differ only in H their own sizes, in place of one, moved some onsets by over 200 K, in several functionals alike. Growth counts as the film's where it's near its composition, the precursor doesn't go on depositing with its residues, and no one foreign solid stays favoured, with over one atom a nm² of its foreign elements on the face, through all the doses (in unlimited growth, the precursor's) of the last cycle, or of most of the last ones where they swing. One usually is after some dose, so a real film may be impure. Growth doesn't count as self-limited where a longer dose of the precursor, or of a co-reactant with Al or Zn, was found to raise the deposit steeply, to several layers. All four functionals put every checked deposition from a halide, a carbonyl or RuO4 too far uphill, by about half of its enthalpy's mean size, so a lack of growth, or etching, may be false even where they agree. This model missed our pass mark against published processes (70% of each outcome right, and temperatures within 50 K, better than guessing their median and 75% in order). So did an earlier version, whose cases guided its changes. It ran at its own doses, on flat faces, and is fitted to no case, but wasn't built blind to any. Growth counted, self-limited or not, at any temperature that the paper tried, unless one foreign solid stayed favoured. The figures are rev-vdW-DF2's. Its new cases are too few for a pass. Of 6 processes that grew the metal, it grew it in 3, but all of those are just old cases with one more dose. In 6 that grew an oxide or a nitride, it grew no metal, but nothing else either. For 7 precursors, its temperatures of decomposition were a mean 219 K from the published ones (42% of the absolute temperature; +162 K with its sign), or 120 K (23%; +40 K) if their carbon can become graphite, against 85 K for guessing their median. Many of the published ones are only upper bounds, and one is disputed. On the old cases, which are no test of the changes, it grew the metal in 19 of the 24 that did (RPBE in 4, and rev-vdW-DF2 in 2 if every adsorbate crowds every other), and wrongly in 3 of the 11 that didn't. It was off by 78 K (16%; +58 K) in 18 lowest reported temperatures of growth, against 47 K for guessing, and by 267 K (50%; +255 K) in 8 of decomposition, or 126 K (24%; +37 K) with graphite, against 86 K. Temperatures outside 50 to 650 °C count as those ends, and without graphite 9 of the 15 precursors didn't decompose below 650 °C. Most of the processes that grew the metal burn the ligands of Ru, Rh or Ir, and none confirms the model's growth from a chloride, or of a silicide or an aluminide. The model also missed our pass mark on published processes for Co, Cu, Ni, Pt, W and four nitrides, with no silicide or aluminide among them. They were listed beforehand, but the model was then changed after runs on closely related cycles, and a few weren't calculated. In rev-vdW-DF2 it grew the metal in 13 of 15 that did (7 if every adsorbate crowds every other, and 4 in RPBE), though two of those were only a Cu precursor's own decomposition. The count stayed at 13 until more of nitrogen's steps were added, which made it 14, but that came after these results had been seen, so the gain is no test. It grew the metal in just 2 of 12 more that had been set aside as poorer tests. It grew a conducting nitride in 2 of 10 that did, and only from 450 °C. Of 28 that gave an oxide, another nitride or nothing, it wrongly grew the conductor in 11 (4 with that crowding), and nothing in 14. With O₂ or O₃ as the only co-reactant, all 12 processes of Co, Cu, Ni and W really gave oxides, but it gave the metal in 7. It was off by a mean 122 K (23% of the absolute temperature; +89 K with its sign) in 11 lowest reported temperatures of growth, most of all on the nitrides, against 79 K for guessing their median. In 11 temperatures of decomposition, many only bounds and none on Cu or Ni, it was off by 264 K (51%; +264 K), or 135 K (26%; +84 K) with graphite, against 66 K. Those figures count as 650 °C the 2 that didn't grow below that, and the 7 that didn't decompose (1 with graphite)."], "members": [{"member": "Ni(CH2CHCH2)2", "note": "Any metal from the precursor by itself grows at this compound face's rates, though it would soon cover the face, so such growth may be false. As the precursor lands, a ligand already lets go of much of its hold on the metal, so its binding includes that, and its first barriers aren't those of the whole molecule. Whether a search finds such a form is partly chance, and can make similar precursors' binding differ by over 2 eV. The precursor's carbon has no sink in the model's main runs, so any that stays shuts the face, and limits the growth by assumption. A lack of deposition by the precursor alone, or a window's upper end, is therefore no sign that it's stable. In the other limit, if its carbon can also become graphite with no barrier, which may be too easy, the precursor alone first goes on depositing at 375 °C in rev-vdW-DF2. Only bare C atoms and chains become graphite, so any other fragments can jam the face, and delay that by over 100 K. Near or below the simulated amounts of C*, DFT's layers rebuild the face or react, so their saturation is unsure, and a real face may go on reacting.", "rev-vdW-DF2": 648.0, "r²SCAN+rVV10": 698.0, "optB88-vdW": 673.0, "RPBE": 673.0}, {"member": "Ni(CH2CHCH2)Cp", "note": "With shared crowding, 798 K. Any metal from the precursor by itself grows at this compound face's rates, though it would soon cover the face, so such growth may be false. The precursor's carbon has no sink in the model's main runs, so any that stays shuts the face, and limits the growth by assumption. A lack of deposition by the precursor alone, or a window's upper end, is therefore no sign that it's stable. Only bare C atoms and chains become graphite, so any other fragments can jam the face, and delay that by over 100 K."}, {"member": "Ni(CO)4", "note": "No temperature can be given in RPBE. Perhaps lower in optB88-vdW. With shared crowding, 373 K. Any metal from the precursor by itself grows at this compound face's rates, though it would soon cover the face, so such growth may be false. The precursor's carbon has no sink in the model's main runs, so any that stays shuts the face, and limits the growth by assumption. A lack of deposition by the precursor alone, or a window's upper end, is therefore no sign that it's stable. In the other limit, if its carbon can also become graphite with no barrier, which may be too easy, the precursor alone first goes on depositing at 75 °C in rev-vdW-DF2. Only bare C atoms and chains become graphite, so any other fragments can jam the face, and delay that by over 100 K.", "rev-vdW-DF2": 348.0, "r²SCAN+rVV10": 423.0}, {"member": "Ni(EtCp)2", "note": "No temperature can be given in RPBE. With shared crowding, none. The precursor's carbon has no sink in the model's main runs, so any that stays shuts the face, and limits the growth by assumption. A lack of deposition by the precursor alone, or a window's upper end, is therefore no sign that it's stable. In the other limit, if its carbon can also become graphite with no barrier, which may be too easy, the precursor alone first goes on depositing at 400 °C in rev-vdW-DF2. Only bare C atoms and chains become graphite, so any other fragments can jam the face, and delay that by over 100 K.", "rev-vdW-DF2": 673.0, "r²SCAN+rVV10": 723.0, "optB88-vdW": 673.0}, {"member": "Ni(Me-amd)2", "note": "No temperature can be given in r²SCAN+rVV10 and optB88-vdW. With shared crowding, none. Any metal from the precursor by itself grows at this compound face's rates, though it would soon cover the face, so such growth may be false. As the precursor lands, a ligand already lets go of much of its hold on the metal, so its binding includes that, and its first barriers aren't those of the whole molecule. Whether a search finds such a form is partly chance, and can make similar precursors' binding differ by over 2 eV. The precursor's carbon has no sink in the model's main runs, so any that stays shuts the face, and limits the growth by assumption. A lack of deposition by the precursor alone, or a window's upper end, is therefore no sign that it's stable. In the other limit, if its carbon can also become graphite with no barrier, which may be too easy, the precursor alone first goes on depositing at 100 °C in rev-vdW-DF2. Only bare C atoms and chains become graphite, so any other fragments can jam the face, and delay that by over 100 K. Near or below the simulated amounts of C* and N*, DFT's layers rebuild the face or react, so their saturation is unsure, and a real face may go on reacting.", "rev-vdW-DF2": 373.0, "RPBE": 373.0}, {"member": "Ni(acac)2", "note": "No temperature can be given in rev-vdW-DF2, r²SCAN+rVV10, optB88-vdW and RPBE. As the precursor lands, a ligand already lets go of much of its hold on the metal, so its binding includes that, and its first barriers aren't those of the whole molecule. Whether a search finds such a form is partly chance, and can make similar precursors' binding differ by over 2 eV. The precursor's carbon has no sink in the model's main runs, so any that stays shuts the face, and limits the growth by assumption. A lack of deposition by the precursor alone, or a window's upper end, is therefore no sign that it's stable. In the other limit, if its carbon can also become graphite with no barrier, which may be too easy, the precursor alone still stops up to 650 °C in rev-vdW-DF2. Other residues, or fragments that don't reach bare C, can still shut the face, so that is no sign of stability either. Near or below the simulated amounts of O*, DFT's layers rebuild the face or react, so their saturation is unsure, and a real face may go on reacting."}, {"member": "Ni(dmap)2", "note": "With shared crowding, 523 K. Any metal from the precursor by itself grows at this compound face's rates, though it would soon cover the face, so such growth may be false. As the precursor lands, a ligand already lets go of much of its hold on the metal, so its binding includes that, and its first barriers aren't those of the whole molecule. Whether a search finds such a form is partly chance, and can make similar precursors' binding differ by over 2 eV. The precursor's carbon has no sink in the model's main runs, so any that stays shuts the face, and limits the growth by assumption. A lack of deposition by the precursor alone, or a window's upper end, is therefore no sign that it's stable. In the other limit, if its carbon can also become graphite with no barrier, which may be too easy, the precursor alone first goes on depositing at 225 °C in rev-vdW-DF2. Only bare C atoms and chains become graphite, so any other fragments can jam the face, and delay that by over 100 K. Near or below the simulated amounts of O*, DFT's layers rebuild the face or react, so their saturation is unsure, and a real face may go on reacting.", "r²SCAN+rVV10": 523.0, "RPBE": 473.0}, {"member": "Ni(iPr-amd)2", "note": "No temperature can be given in rev-vdW-DF2, r²SCAN+rVV10, optB88-vdW and RPBE. As the precursor lands, a ligand already lets go of much of its hold on the metal, so its binding includes that, and its first barriers aren't those of the whole molecule. Whether a search finds such a form is partly chance, and can make similar precursors' binding differ by over 2 eV. The precursor's carbon has no sink in the model's main runs, so any that stays shuts the face, and limits the growth by assumption. A lack of deposition by the precursor alone, or a window's upper end, is therefore no sign that it's stable. In the other limit, if its carbon can also become graphite with no barrier, which may be too easy, the precursor alone still stops up to 650 °C in rev-vdW-DF2. Other residues, or fragments that don't reach bare C, can still shut the face, so that is no sign of stability either. Near or below the simulated amounts of N*, DFT's layers rebuild the face or react, so their saturation is unsure, and a real face may go on reacting."}, {"member": "Ni(iPr-dad)2", "note": "No temperature can be given in rev-vdW-DF2, r²SCAN+rVV10, optB88-vdW and RPBE. As the precursor lands, a ligand already lets go of much of its hold on the metal, so its binding includes that, and its first barriers aren't those of the whole molecule. Whether a search finds such a form is partly chance, and can make similar precursors' binding differ by over 2 eV. The precursor's carbon has no sink in the model's main runs, so any that stays shuts the face, and limits the growth by assumption. A lack of deposition by the precursor alone, or a window's upper end, is therefore no sign that it's stable. In the other limit, if its carbon can also become graphite with no barrier, which may be too easy, the precursor alone still stops up to 650 °C in rev-vdW-DF2. Other residues, or fragments that don't reach bare C, can still shut the face, so that is no sign of stability either."}, {"member": "Ni(tmeda)Cl2", "note": "No temperature can be given in rev-vdW-DF2, r²SCAN+rVV10, optB88-vdW and RPBE. As the precursor lands, a ligand already lets go of much of its hold on the metal, so its binding includes that, and its first barriers aren't those of the whole molecule. Whether a search finds such a form is partly chance, and can make similar precursors' binding differ by over 2 eV. The precursor's carbon has no sink in the model's main runs, so any that stays shuts the face, and limits the growth by assumption. A lack of deposition by the precursor alone, or a window's upper end, is therefore no sign that it's stable. In the other limit, if its carbon can also become graphite with no barrier, which may be too easy, the precursor alone still stops up to 650 °C in rev-vdW-DF2. Other residues, or fragments that don't reach bare C, can still shut the face, so that is no sign of stability either. Each functional takes free Ni(tmeda)Cl2 at its own lowest spin, with 0 unpaired electrons in rev-vdW-DF2, but 2 in r²SCAN+rVV10 and 2 in RPBE. On the face they all began from rev-vdW-DF2's spin, so one that favours another may bind it too weakly, by up to several tenths of an eV."}, {"member": "NiCp(NO)", "note": "No temperature can be given in rev-vdW-DF2, r²SCAN+rVV10, optB88-vdW and RPBE. Any metal from the precursor by itself grows at this compound face's rates, though it would soon cover the face, so such growth may be false. The precursor's carbon has no sink in the model's main runs, so any that stays shuts the face, and limits the growth by assumption. A lack of deposition by the precursor alone, or a window's upper end, is therefore no sign that it's stable. In the other limit, if its carbon can also become graphite with no barrier, which may be too easy, the precursor alone still stops up to 650 °C in rev-vdW-DF2. Other residues, or fragments that don't reach bare C, can still shut the face, so that is no sign of stability either. Near or below the simulated amounts of O*, DFT's layers rebuild the face or react, so their saturation is unsure, and a real face may go on reacting."}, {"member": "NiCp2", "note": "No temperature can be given in RPBE. With shared crowding, 773 K. The precursor's carbon has no sink in the model's main runs, so any that stays shuts the face, and limits the growth by assumption. A lack of deposition by the precursor alone, or a window's upper end, is therefore no sign that it's stable. In the other limit, if its carbon can also become graphite with no barrier, which may be too easy, the precursor alone first goes on depositing at 450 °C in rev-vdW-DF2. Only bare C atoms and chains become graphite, so any other fragments can jam the face, and delay that by over 100 K.", "rev-vdW-DF2": 723.0, "optB88-vdW": 698.0}]}, {"quantity": "the width of the film's window of self-limited growth up to 400 °C, in K (25 for each temperature in it)", "methods_and_checks": ["Our own mean-field simulations of thermal ALD on one face of the film, every 25 °C from 50 to 650 °C, with rate constants from plane-wave DFT: rev-vdW-DF2's structures and vibrations, and each functional's single points. Doses are 10 Pa of the precursor for 2 s and 100 Pa of each co-reactant for 10 s. optB88-vdW is close kin to rev-vdW-DF2, and RPBE has no dispersion, which can give a molecule a false barrier to landing. The model has only the film's own surface and buries free carbon only where a quantity says so, so it can miss the decomposition that ends a real window. It assumes that by-products never return, so that an uphill cycle can run, that a dose of Si or B limits itself, and that just one layer of a compound film can react in a cycle, and mixes freely. It also assumes that H and a co-reactant's own species don't crowd the precursor's, though in DFT's layers they do. Many windows rest on that, so a note gives rev-vdW-DF2's value with shared crowding where it differs. Each cycle has its own list of steps, whose choice can change a carbon-bearing precursor's growth hundreds of times, and decide whether there is any. A full layer can jam, since a step's products need their whole size in it, which can give a false lack of growth. Growth can be very sensitive to those sizes: making one residue 7% smaller cut one cycle's a hundredfold, and giving fragments that differ only in H their own sizes, in place of one, moved some onsets by over 200 K, in several functionals alike. Growth counts as the film's where it's near its composition, the precursor doesn't go on depositing with its residues, and no one foreign solid stays favoured, with over one atom a nm² of its foreign elements on the face, through all the doses (in unlimited growth, the precursor's) of the last cycle, or of most of the last ones where they swing. One usually is after some dose, so a real film may be impure. Growth doesn't count as self-limited where a longer dose of the precursor, or of a co-reactant with Al or Zn, was found to raise the deposit steeply, to several layers. All four functionals put every checked deposition from a halide, a carbonyl or RuO4 too far uphill, by about half of its enthalpy's mean size, so a lack of growth, or etching, may be false even where they agree. This model missed our pass mark against published processes (70% of each outcome right, and temperatures within 50 K, better than guessing their median and 75% in order). So did an earlier version, whose cases guided its changes. It ran at its own doses, on flat faces, and is fitted to no case, but wasn't built blind to any. Growth counted, self-limited or not, at any temperature that the paper tried, unless one foreign solid stayed favoured. The figures are rev-vdW-DF2's. Its new cases are too few for a pass. Of 6 processes that grew the metal, it grew it in 3, but all of those are just old cases with one more dose. In 6 that grew an oxide or a nitride, it grew no metal, but nothing else either. For 7 precursors, its temperatures of decomposition were a mean 219 K from the published ones (42% of the absolute temperature; +162 K with its sign), or 120 K (23%; +40 K) if their carbon can become graphite, against 85 K for guessing their median. Many of the published ones are only upper bounds, and one is disputed. On the old cases, which are no test of the changes, it grew the metal in 19 of the 24 that did (RPBE in 4, and rev-vdW-DF2 in 2 if every adsorbate crowds every other), and wrongly in 3 of the 11 that didn't. It was off by 78 K (16%; +58 K) in 18 lowest reported temperatures of growth, against 47 K for guessing, and by 267 K (50%; +255 K) in 8 of decomposition, or 126 K (24%; +37 K) with graphite, against 86 K. Temperatures outside 50 to 650 °C count as those ends, and without graphite 9 of the 15 precursors didn't decompose below 650 °C. Most of the processes that grew the metal burn the ligands of Ru, Rh or Ir, and none confirms the model's growth from a chloride, or of a silicide or an aluminide. The model also missed our pass mark on published processes for Co, Cu, Ni, Pt, W and four nitrides, with no silicide or aluminide among them. They were listed beforehand, but the model was then changed after runs on closely related cycles, and a few weren't calculated. In rev-vdW-DF2 it grew the metal in 13 of 15 that did (7 if every adsorbate crowds every other, and 4 in RPBE), though two of those were only a Cu precursor's own decomposition. The count stayed at 13 until more of nitrogen's steps were added, which made it 14, but that came after these results had been seen, so the gain is no test. It grew the metal in just 2 of 12 more that had been set aside as poorer tests. It grew a conducting nitride in 2 of 10 that did, and only from 450 °C. Of 28 that gave an oxide, another nitride or nothing, it wrongly grew the conductor in 11 (4 with that crowding), and nothing in 14. With O₂ or O₃ as the only co-reactant, all 12 processes of Co, Cu, Ni and W really gave oxides, but it gave the metal in 7. It was off by a mean 122 K (23% of the absolute temperature; +89 K with its sign) in 11 lowest reported temperatures of growth, most of all on the nitrides, against 79 K for guessing their median. In 11 temperatures of decomposition, many only bounds and none on Cu or Ni, it was off by 264 K (51%; +264 K), or 135 K (26%; +84 K) with graphite, against 66 K. Those figures count as 650 °C the 2 that didn't grow below that, and the 7 that didn't decompose (1 with graphite)."], "members": [{"member": "Ni(CH2CHCH2)2", "note": "Any metal from the precursor by itself grows at this compound face's rates, though it would soon cover the face, so such growth may be false. As the precursor lands, a ligand already lets go of much of its hold on the metal, so its binding includes that, and its first barriers aren't those of the whole molecule. Whether a search finds such a form is partly chance, and can make similar precursors' binding differ by over 2 eV. The precursor's carbon has no sink in the model's main runs, so any that stays shuts the face, and limits the growth by assumption. A lack of deposition by the precursor alone, or a window's upper end, is therefore no sign that it's stable. In the other limit, if its carbon can also become graphite with no barrier, which may be too easy, the precursor alone first goes on depositing at 375 °C in rev-vdW-DF2. Only bare C atoms and chains become graphite, so any other fragments can jam the face, and delay that by over 100 K. Near or below the simulated amounts of C*, DFT's layers rebuild the face or react, so their saturation is unsure, and a real face may go on reacting.", "rev-vdW-DF2": 0.0, "r²SCAN+rVV10": 0.0, "optB88-vdW": 0.0, "RPBE": 0.0}, {"member": "Ni(CH2CHCH2)Cp", "note": "Any metal from the precursor by itself grows at this compound face's rates, though it would soon cover the face, so such growth may be false. The precursor's carbon has no sink in the model's main runs, so any that stays shuts the face, and limits the growth by assumption. A lack of deposition by the precursor alone, or a window's upper end, is therefore no sign that it's stable. Only bare C atoms and chains become graphite, so any other fragments can jam the face, and delay that by over 100 K.", "rev-vdW-DF2": 0.0, "r²SCAN+rVV10": 0.0, "optB88-vdW": 0.0, "RPBE": 0.0}, {"member": "Ni(CO)4", "note": "Any metal from the precursor by itself grows at this compound face's rates, though it would soon cover the face, so such growth may be false. The precursor's carbon has no sink in the model's main runs, so any that stays shuts the face, and limits the growth by assumption. A lack of deposition by the precursor alone, or a window's upper end, is therefore no sign that it's stable. In the other limit, if its carbon can also become graphite with no barrier, which may be too easy, the precursor alone first goes on depositing at 75 °C in rev-vdW-DF2. Only bare C atoms and chains become graphite, so any other fragments can jam the face, and delay that by over 100 K.", "rev-vdW-DF2": 0.0, "r²SCAN+rVV10": 0.0, "optB88-vdW": 0.0, "RPBE": 0.0}, {"member": "Ni(EtCp)2", "note": "The precursor's carbon has no sink in the model's main runs, so any that stays shuts the face, and limits the growth by assumption. A lack of deposition by the precursor alone, or a window's upper end, is therefore no sign that it's stable. In the other limit, if its carbon can also become graphite with no barrier, which may be too easy, the precursor alone first goes on depositing at 400 °C in rev-vdW-DF2. Only bare C atoms and chains become graphite, so any other fragments can jam the face, and delay that by over 100 K.", "rev-vdW-DF2": 0.0, "r²SCAN+rVV10": 0.0, "optB88-vdW": 0.0, "RPBE": 0.0}, {"member": "Ni(Me-amd)2", "note": "Any metal from the precursor by itself grows at this compound face's rates, though it would soon cover the face, so such growth may be false. As the precursor lands, a ligand already lets go of much of its hold on the metal, so its binding includes that, and its first barriers aren't those of the whole molecule. Whether a search finds such a form is partly chance, and can make similar precursors' binding differ by over 2 eV. The precursor's carbon has no sink in the model's main runs, so any that stays shuts the face, and limits the growth by assumption. A lack of deposition by the precursor alone, or a window's upper end, is therefore no sign that it's stable. In the other limit, if its carbon can also become graphite with no barrier, which may be too easy, the precursor alone first goes on depositing at 100 °C in rev-vdW-DF2. Only bare C atoms and chains become graphite, so any other fragments can jam the face, and delay that by over 100 K. Growth counts as self-limited at 225 to 300 °C in rev-vdW-DF2; 400 to 475 °C in RPBE, though it's unlimited at a lower temperature. Only thresholds tell the two apart, so it may still rise in step with the dose. At 100 °C in RPBE, where no growth is given, Ni starts to deposit within 200 more cycles, though perhaps not as the pure film. A functional was run so long at one temperature at most, so growth may start late at others too. Near or below the simulated amounts of C* and N*, DFT's layers rebuild the face or react, so their saturation is unsure, and a real face may go on reacting.", "rev-vdW-DF2": 0.0, "r²SCAN+rVV10": 0.0, "optB88-vdW": 0.0, "RPBE": 0.0}, {"member": "Ni(PF3)4", "note": "AlCl2F leaves as fast as its vapour pressure in the model allows at 150 °C in optB88-vdW. That rate is an upper bound, and the pressure can be several powers of ten off, so any etching, onset or end of growth there is unsure.", "rev-vdW-DF2": 0.0, "r²SCAN+rVV10": 0.0, "optB88-vdW": 0.0, "RPBE": 0.0}, {"member": "Ni(acac)2", "note": "As the precursor lands, a ligand already lets go of much of its hold on the metal, so its binding includes that, and its first barriers aren't those of the whole molecule. Whether a search finds such a form is partly chance, and can make similar precursors' binding differ by over 2 eV. The precursor's carbon has no sink in the model's main runs, so any that stays shuts the face, and limits the growth by assumption. A lack of deposition by the precursor alone, or a window's upper end, is therefore no sign that it's stable. In the other limit, if its carbon can also become graphite with no barrier, which may be too easy, the precursor alone still stops up to 650 °C in rev-vdW-DF2. Other residues, or fragments that don't reach bare C, can still shut the face, so that is no sign of stability either. Near or below the simulated amounts of O*, DFT's layers rebuild the face or react, so their saturation is unsure, and a real face may go on reacting.", "rev-vdW-DF2": 0.0, "r²SCAN+rVV10": 0.0, "optB88-vdW": 0.0, "RPBE": 0.0}, {"member": "Ni(dmap)2", "note": "Any metal from the precursor by itself grows at this compound face's rates, though it would soon cover the face, so such growth may be false. As the precursor lands, a ligand already lets go of much of its hold on the metal, so its binding includes that, and its first barriers aren't those of the whole molecule. Whether a search finds such a form is partly chance, and can make similar precursors' binding differ by over 2 eV. The precursor's carbon has no sink in the model's main runs, so any that stays shuts the face, and limits the growth by assumption. A lack of deposition by the precursor alone, or a window's upper end, is therefore no sign that it's stable. In the other limit, if its carbon can also become graphite with no barrier, which may be too easy, the precursor alone first goes on depositing at 225 °C in rev-vdW-DF2. Only bare C atoms and chains become graphite, so any other fragments can jam the face, and delay that by over 100 K. Only thresholds tell the two apart, so it may still rise in step with the dose. Near or below the simulated amounts of O*, DFT's layers rebuild the face or react, so their saturation is unsure, and a real face may go on reacting.", "rev-vdW-DF2": 0.0, "r²SCAN+rVV10": 0.0, "optB88-vdW": 0.0, "RPBE": 0.0}, {"member": "Ni(iPr-amd)2", "note": "As the precursor lands, a ligand already lets go of much of its hold on the metal, so its binding includes that, and its first barriers aren't those of the whole molecule. Whether a search finds such a form is partly chance, and can make similar precursors' binding differ by over 2 eV. The precursor's carbon has no sink in the model's main runs, so any that stays shuts the face, and limits the growth by assumption. A lack of deposition by the precursor alone, or a window's upper end, is therefore no sign that it's stable. In the other limit, if its carbon can also become graphite with no barrier, which may be too easy, the precursor alone still stops up to 650 °C in rev-vdW-DF2. Other residues, or fragments that don't reach bare C, can still shut the face, so that is no sign of stability either. Near or below the simulated amounts of N*, DFT's layers rebuild the face or react, so their saturation is unsure, and a real face may go on reacting.", "rev-vdW-DF2": 0.0, "r²SCAN+rVV10": 0.0, "optB88-vdW": 0.0, "RPBE": 0.0}, {"member": "Ni(iPr-dad)2", "note": "As the precursor lands, a ligand already lets go of much of its hold on the metal, so its binding includes that, and its first barriers aren't those of the whole molecule. Whether a search finds such a form is partly chance, and can make similar precursors' binding differ by over 2 eV. The precursor's carbon has no sink in the model's main runs, so any that stays shuts the face, and limits the growth by assumption. A lack of deposition by the precursor alone, or a window's upper end, is therefore no sign that it's stable. In the other limit, if its carbon can also become graphite with no barrier, which may be too easy, the precursor alone still stops up to 650 °C in rev-vdW-DF2. Other residues, or fragments that don't reach bare C, can still shut the face, so that is no sign of stability either.", "rev-vdW-DF2": 0.0, "r²SCAN+rVV10": 0.0, "optB88-vdW": 0.0, "RPBE": 0.0}, {"member": "Ni(tmeda)Cl2", "note": "As the precursor lands, a ligand already lets go of much of its hold on the metal, so its binding includes that, and its first barriers aren't those of the whole molecule. Whether a search finds such a form is partly chance, and can make similar precursors' binding differ by over 2 eV. The precursor's carbon has no sink in the model's main runs, so any that stays shuts the face, and limits the growth by assumption. A lack of deposition by the precursor alone, or a window's upper end, is therefore no sign that it's stable. In the other limit, if its carbon can also become graphite with no barrier, which may be too easy, the precursor alone still stops up to 650 °C in rev-vdW-DF2. Other residues, or fragments that don't reach bare C, can still shut the face, so that is no sign of stability either. Each functional takes free Ni(tmeda)Cl2 at its own lowest spin, with 0 unpaired electrons in rev-vdW-DF2, but 2 in r²SCAN+rVV10 and 2 in RPBE. On the face they all began from rev-vdW-DF2's spin, so one that favours another may bind it too weakly, by up to several tenths of an eV.", "rev-vdW-DF2": 0.0, "r²SCAN+rVV10": 0.0, "optB88-vdW": 0.0, "RPBE": 0.0}, {"member": "NiCl2", "note": "For this halide the functionals may err downhill. rev-vdW-DF2's enthalpy of NiCl2(g) → Ni(s) + Cl2(g) at 25 °C is 0.29 eV, 63% under CCSD(T)'s 0.78 (which uses the metal's measured sublimation), and optB88-vdW's is near it. So their growth, above all by the precursor alone, may be false or begin too cold. Any metal from the precursor by itself grows at this compound face's rates, though it would soon cover the face, so such growth may be false. In rev-vdW-DF2 NiCl2's dose is over 10,000 times its vapour pressure at 50 to 275 °C, so it would probably just condense there. The model doesn't let it, so any growth there may be false.", "rev-vdW-DF2": 0.0, "r²SCAN+rVV10": 0.0, "optB88-vdW": 0.0, "RPBE": 0.0}, {"member": "NiCp(NO)", "note": "Any metal from the precursor by itself grows at this compound face's rates, though it would soon cover the face, so such growth may be false. The precursor's carbon has no sink in the model's main runs, so any that stays shuts the face, and limits the growth by assumption. A lack of deposition by the precursor alone, or a window's upper end, is therefore no sign that it's stable. In the other limit, if its carbon can also become graphite with no barrier, which may be too easy, the precursor alone still stops up to 650 °C in rev-vdW-DF2. Other residues, or fragments that don't reach bare C, can still shut the face, so that is no sign of stability either. Near or below the simulated amounts of O*, DFT's layers rebuild the face or react, so their saturation is unsure, and a real face may go on reacting.", "rev-vdW-DF2": 0.0, "r²SCAN+rVV10": 0.0, "optB88-vdW": 0.0, "RPBE": 0.0}, {"member": "NiCp2", "note": "The precursor's carbon has no sink in the model's main runs, so any that stays shuts the face, and limits the growth by assumption. A lack of deposition by the precursor alone, or a window's upper end, is therefore no sign that it's stable. In the other limit, if its carbon can also become graphite with no barrier, which may be too easy, the precursor alone first goes on depositing at 450 °C in rev-vdW-DF2. Only bare C atoms and chains become graphite, so any other fragments can jam the face, and delay that by over 100 K.", "rev-vdW-DF2": 0.0, "r²SCAN+rVV10": 0.0, "optB88-vdW": 0.0, "RPBE": 0.0}], "agreement": {"margin": 25.0, "all methods but RPBE": {"on_each_member's_sign": {"agree": 0, "disagree": 0, "too_close_to_tell": 14}, "on_each_pair's_order": {"agree": 0, "disagree": 0, "too_close_to_tell": 91}}, "all methods": {"on_each_member's_sign": {"agree": 0, "disagree": 0, "too_close_to_tell": 14}, "on_each_pair's_order": {"agree": 0, "disagree": 0, "too_close_to_tell": 91}}, "r²SCAN+rVV10 against rev-vdW-DF2": {"on_each_member's_sign": {"agree": 0, "disagree": 0, "too_close_to_tell": 14}, "on_each_pair's_order": {"agree": 0, "disagree": 0, "too_close_to_tell": 91}, "mean_difference": 0.0, "mean_absolute_difference_as_percent_of_the_mean_size": null, "mean_absolute_difference_in_changes_between_members_as_percent_of_their_mean_size": null}, "optB88-vdW against rev-vdW-DF2": {"on_each_member's_sign": {"agree": 0, "disagree": 0, "too_close_to_tell": 14}, "on_each_pair's_order": {"agree": 0, "disagree": 0, "too_close_to_tell": 91}, "mean_difference": 0.0, "mean_absolute_difference_as_percent_of_the_mean_size": null, "mean_absolute_difference_in_changes_between_members_as_percent_of_their_mean_size": null}, "RPBE against rev-vdW-DF2": {"on_each_member's_sign": {"agree": 0, "disagree": 0, "too_close_to_tell": 14}, "on_each_pair's_order": {"agree": 0, "disagree": 0, "too_close_to_tell": 91}, "mean_difference": 0.0, "mean_absolute_difference_as_percent_of_the_mean_size": null, "mean_absolute_difference_in_changes_between_members_as_percent_of_their_mean_size": null}}}]}